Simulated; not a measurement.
{"formula": "Zr5Mn7", "space_group": "P-1", "property": "magnetic ground state among collinear orders", "method": {"name": "r²SCAN", "program": "dft", "known_error": "On metals of V to Ni other than oxides and halides in our tests, it told rightly whether a magnet has a net moment or is an antiferromagnet in 82 of 96, made strong magnets' net moments 14% too large on average, and gave moments to 13 of 22 that have no magnetic order. Its competing phases and elements may have used any of our builds. Put on one zero, their energies agreed within 0.13 meV per atom in nine of ten, but about one magnetic run in fifty ended in another state."}, "notes": ["The moments are spins alone, and a site's is that within a sphere whose radius is about 0.4 of its atom's shortest bond.", "A label such as Zr2 counts that element's sites, in the structure's order.", "Plain r²SCAN's moments in the antiferromagnetic metals that we tested were about right where the measured ones are large, but 1 to 2 μB too high where those are about 2 μB or less. Plain r²SCAN also gives moments, small or large, to many metals that have no magnetic order.", "r²SCAN's large moments on Mn made several metals' volumes over 5% too large in our tests."], "caution": "Some of these results are doubtful; see the notes after them.", "values": {"magnetic_order": "antiferromagnetic", "kind_of_order_is_decided_in_this_method": true, "net_moment_μB_per_formula_unit": 0.0, "site_moments_μB": {"Zr2": [0.37, -0.37], "Zr3": [0.11, -0.11], "Mn1": [3.41, -3.41], "Mn4": [3.31, -3.31], "Mn2": [3.38, -3.38], "Mn3": [3.4, -3.4]}, "list_of_orders": [{"order": "the ground state's order (spins opposed in 2/3 of the Mn–Mn pairs at 2.56 Å, 2/3 at 2.62 Å, 2/3 at 4.46 Å, 1/3 at 4.52 Å and 1/3 at 4.79 Å)", "energy_meV_per_magnetic_atom": -101}, {"order": "spins opposed in 2/3 of the Mn–Mn pairs at 2.56 Å, all at 2.62 Å, none at 4.46 Å, 1/3 at 4.52 Å and none at 4.79 Å", "energy_meV_per_magnetic_atom": -97}, {"order": "spins opposed in 2/3 of the Mn–Mn pairs at 2.56 Å, all at 2.62 Å, none at 4.46 Å, 1/3 at 4.52 Å and all at 4.79 Å", "energy_meV_per_magnetic_atom": -94}, {"order": "spins opposed in 2/3 of the Mn–Mn pairs at 2.56 Å, 2/3 at 2.62 Å, 1/3 at 4.46 Å, 2/3 at 4.52 Å and 1/3 at 4.79 Å", "energy_meV_per_magnetic_atom": -90}, {"order": "parallel spins on Mn with Zr opposed", "energy_meV_per_magnetic_atom": 0}]}, "structure": {"cell": {"a": 5.267, "b": 5.303, "c": 8.7, "alpha": 89.6, "beta": 88.28, "gamma": 60.51}, "sites": [["Zr", "1a", 0, 0, 0], ["Zr", "2i", 0.3452, 0.3339, 0.9361], ["Zr", "2i", 0.3566, 0.3204, 0.564], ["Mn", "1b", 0, 0, 0.5], ["Mn", "2i", 0.1616, 0.6648, 0.2631], ["Mn", "2i", 0.166, 0.1898, 0.2577], ["Mn", "2i", 0.3435, 0.8259, 0.7404]], "relaxed_in": "r²SCAN", "starting_structure": "a guess, made by putting other elements into another crystal's structure, and relaxing or resizing it with learned potentials"}, "ground_state": {"method": "r²SCAN", "program": "dft", "energy_above_hull_meV_per_atom": 47}, "notes_on_the_results": {"notes": ["By their coarse meshes of k-points, the list's energies can be several meV off.", "The crystal's relaxation began in space group P-3m1 with 12 atoms in the primitive cell, and didn't keep that symmetry.", "Spins are opposed in all of the Mn2–Mn3 pairs at 2.51 Å and in all of the Mn3–Mn4 pairs at 2.54 Å.", "This is the lowest state found from 33 collinear starts. The list's distances and energies, per Mn, are from rougher runs with fewer k-points, on one structure close to the final one. With the two compared states relaxed and with the full k-points, this state lies 41 meV per Mn below the state that parallel spins led to. Some spins of a parallel start turned over by themselves, so there is no relaxed parallel state to compare with. The list leaves out further states, from −90 up.", "By our own fit to the orders' energies, the couplings compete. So a non-collinear order, which this search leaves out, may be lower."]}}